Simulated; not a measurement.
{"property": "how strain changes a point defect's energies", "host": "monoclinic ZrO2", "formula": "ZrO2", "defect": "Si on a site of Zr paired with Ti on a site of Zr", "symbol": "Si_Zr–Ti_Zr", "method": "Plane-wave PAW DFT, in a supercell of 144 sites with one k-point away from Γ, Gaussian smearing of 0.01 eV and no symmetry, at 0 K and without vibrations, dispersion or spin–orbit coupling. Each charge starts from its own lowest site, structure and spin, which a search of many sites, rebonded shapes and random moves had found in r²SCAN and HSE06, without strain and with an older build. HSE06 relaxed the atoms to 0.005 eV/Å without strain, and to 0.01 at each strain of the series. DD-r²SCAN and r²SCAN each moved the atoms again, without strain. Each method has its own lattice and elastic constants, and its cutoff's middle is 510 eV in HSE06, 570 eV in DD-r²SCAN and 570 eV in r²SCAN. DD-r²SCAN is a dielectric-dependent global hybrid on r²SCAN, whose 20.6% of exact exchange is the inverse of r²SCAN's optical permittivity. Each relaxed cell was searched for lower electronic states, with an open shell's net spin held. A strained one starts from the unstrained structure and magnetic order, so another form may come lower under strain. Dipoles come from the stress less the perfect supercell's, averaged over the defect's own symmetry. Charged formation energies have Kumagai and Oba's correction, with r²SCAN's static permittivity and its slope in the strain. Their dipoles take the band edge's own slope, in place of the program's estimated offset.", "known_error": "Against measurements, and as a share of their mean size, HSE06 missed the volumes of 12 dopants in Si, Ge, GaAs and diamond by 20% on average, the pressure shifts of 16 levels in Si, Ge, GaAs and InP by 19%, and the traceless dipoles of 6 defects in Si and diamond by 26%, with every clear sign right. Most of those levels' shifts are largely the band's own. No other host was checked, and so no oxide or nitride.", "definitions": "Strain and stress are positive in tension. The conventional cell's a lies along x and its b in the plane of x and y, and tensors are listed as xx, yy, zz, yz, xz and xy. The elastic dipole is minus the formation energy's slope in the strain, with the atoms' chemical potentials fixed. The relaxation volume is that energy's slope in the pressure, where 1 Å³ is 6.24 meV/GPa. It's the crystal's change of volume at a fixed number of sites. An atom's listed neighbours are only its nearest, and may leave out bonds that are over about a tenth longer. A charged defect's values depend on where its electrons go, and have the Fermi level tied to the valence band's top unless they name the conduction band. Where a strain splits either edge, dipoles and slopes take its mean, while the series takes the highest valence state and the lowest conduction one. Under biaxial strain the crystal is a film on the named plane with a free face, and under uniaxial stress a bar along the named direction with free sides, both by linear elasticity. The values hold only for the printed form and its copies under the host's symmetry. Any form on an unlike site or along an unlike bond wasn't strained, though it can lie close in energy and have slopes of the other sign.", "notes": ["By the search it can also take the charge -3, -2, +1, +2 and +3, at which it wasn't strained.", "All the methods share a supercell and k-point that needn't have the host's symmetry. Where an unpaired electron has nearly equal orbitals to choose from, that can pick one or turn the dipole."], "host_crystal": {"space_group": "P2_1/c", "a_b_c_Å": {"HSE06": [5.15, 5.197, 5.323], "DD-r²SCAN": [5.135, 5.199, 5.305], "r²SCAN": [5.153, 5.225, 5.33]}, "β_in_HSE06_degrees": 99.6, "volume_per_atom_Å3": {"HSE06": 11.71, "DD-r²SCAN": 11.65, "r²SCAN": 11.8}, "bulk_modulus_GPa": {"HSE06": 203, "DD-r²SCAN": 185, "r²SCAN": 176}, "elastic_constants_in_HSE06_GPa": {"C11": 344, "C12": 177, "C13": 107, "C15": 45, "C22": 393, "C23": 170, "C25": -6, "C33": 293, "C35": 1, "C44": 87, "C46": -10, "C55": 92, "C66": 130}, "band_gap_eV": {"HSE06": 5.3, "DD-r²SCAN": 6.02, "r²SCAN": 4.15}, "gap_under_pressure_meV_per_GPa": {"HSE06": -3.6, "DD-r²SCAN": 1.9, "r²SCAN": 0.8}, "dipole_to_add_per_unit_charge_for_the_conduction_band_in_HSE06_eV": [0.1, 3.7, -3.5, 0.0, -2.1, 0.0]}, "states": [{"charge": 0, "net_spin_μB": 0, "structure_in_HSE06": {"point_group_within_0.1_Å": "1", "in_words": "One Si has 4 O at 1.63 to 1.70 Å, and lies 0.83 Å from a site of Zr, which in the perfect crystal has 7 neighbours at a mean 2.15 Å. One Ti has 6 O at 1.84 to 2.23 Å and 1 O at 2.43 Å, and lies 0.16 Å from a site of Zr, which in the perfect crystal has 7 neighbours at a mean 2.15 Å. The host's other largest moves are O by 0.60 Å and O by 0.35 Å.", "nearest_atoms_Å": ["Si 0.98 -0.46 0.94", "Ti -0.97 0.46 -0.94", "O 0.38 -1.49 2.05", "O 0.03 0.89 1.01", "O 0.46 -0.87 -0.58", "O 2.56 -1.00 0.60", "O 0.22 1.73 -1.52", "O -2.31 1.43 0.11", "O -1.60 -0.99 -2.17", "O -2.06 1.44 -2.45", "O -2.08 -1.21 0.44"]}, "Bader_charges_and_volumes_in_HSE06": "Si +3.27 e and 3.2 Å³; Ti +2.41 e and 7.1 Å³; the perfect host's O -1.36 e and 12.7 Å³; the perfect host's Zr +2.73 e and 9.8 Å³", "elastic_dipole_eV": {"HSE06": [-7.9, -10.9, 2.4, -1.9, 2.6, 2.9], "DD-r²SCAN": [-8.4, -13.2, 3.1, -1.4, 2.6, 2.4], "r²SCAN": [-7.6, -12.1, 3.2, -1.3, 2.5, 2.4]}, "relaxation_volume_Å3": {"HSE06": -3.1, "DD-r²SCAN": -2.3, "r²SCAN": -2.2}, "slopes_of_the_formation_energy": {"meV_per_%_of_biaxial_strain": {"(0 0 1)": {"HSE06": 222, "DD-r²SCAN": 257, "r²SCAN": 239}}, "meV_per_%_of_strain_under_uniaxial_stress": {"[1 0 0]": {"HSE06": 52, "DD-r²SCAN": 41, "r²SCAN": 39}}}}, {"charge": -1, "net_spin_μB": 1, "structure_in_HSE06": {"point_group_within_0.04_Å": "1", "in_words": "One Si has 4 O at 1.64 to 1.71 Å, and lies 0.82 Å from a site of Zr, which in the perfect crystal has 7 neighbours at a mean 2.15 Å. One Ti has 7 O at 2.00 to 2.35 Å and 1 Si at 2.83 Å, and lies on a site of Zr, which in the perfect crystal has 7 neighbours at a mean 2.15 Å. The host's other largest moves are O by 0.58 Å and O by 0.37 Å. The largest moments, in μB, are 0.87 on Ti.", "nearest_atoms_Å": ["Si 0.99 -0.43 0.92", "Ti -0.98 0.44 -0.91", "O 0.39 -1.47 2.03", "O 0.06 0.92 1.01", "O 0.48 -0.92 -0.57", "O 2.59 -0.95 0.58", "O 0.23 1.88 -1.58", "O -2.38 1.51 0.15", "O -1.61 -1.06 -2.28", "O -2.11 1.49 -2.50", "O -2.09 -1.17 0.39"]}, "Bader_charges_and_volumes_in_HSE06": "Si +3.27 e and 3.2 Å³; Ti +2.08 e and 8.3 Å³", "elastic_dipole_eV": {"HSE06": [-2.1, -7.6, 2.7, -1.3, 2.7, 3.2], "DD-r²SCAN": [-1.4, -9.3, 5.5, -0.9, 2.4, 3.0], "r²SCAN": [-1.4, -9.2, 4.9, -0.8, 2.2, 2.6]}, "relaxation_volume_Å3": {"HSE06": -0.8, "DD-r²SCAN": 1.5, "r²SCAN": 1.2}, "relaxation_volume_with_the_Fermi_level_at_the_conduction_band_Å3": {"HSE06": -0.3, "DD-r²SCAN": 1.2, "r²SCAN": 1.1}, "slopes_of_the_formation_energy": {"meV_per_%_of_biaxial_strain": {"(0 0 1)": {"HSE06": 134, "DD-r²SCAN": 170, "r²SCAN": 164}}, "meV_per_%_of_strain_under_uniaxial_stress": {"[1 0 0]": {"HSE06": 8, "DD-r²SCAN": -13, "r²SCAN": -10}}}}], "levels": [{"transition": "(0/-1)", "above_the_valence_band_eV": {"HSE06": 3.67, "DD-r²SCAN": 3.96, "r²SCAN": 3.24}, "growth_of_its_distance_from_the_valence_band_meV_per_GPa": {"HSE06": 14, "DD-r²SCAN": 24, "r²SCAN": 21}, "growth_of_its_distance_from_the_conduction_band_meV_per_GPa": {"HSE06": -18, "DD-r²SCAN": -22, "r²SCAN": -20}}], "agreement_of_the_methods": "Each of the defect's volumes and slopes has 3 methods. Of the 9 that aren't close to zero, they differ on the sign of 3 (the volume of the charge -1, the volume of the charge -1 at the conduction band and the uniaxial slope for the charge -1 on [1 0 0]), and their range is a median 31% of the largest size. They agree on the order of the charges' volumes.", "series_in_HSE06": {"hydrostatic_pressure": {"volume_change_%": [-1.5, 0.0, 1.5], "pressure_GPa": [2.91, 0.0, -3.05], "band_gap_eV": [5.294, 5.296, 5.311], "charge_0": {"change_in_formation_energy_meV": [-63, 0, 48], "mean_distance_from_Si_to_its_4_nearest_O_Å": [1.662, 1.66, 1.659], "mean_distance_from_Ti_to_its_4_nearest_O_Å": [1.946, 1.946, 1.947]}, "charge_-1": {"change_in_formation_energy_meV": [-5, 0, 20], "mean_distance_from_Si_to_its_4_nearest_O_Å": [1.661, 1.659, 1.659], "mean_distance_from_Ti_to_its_6_nearest_O_Å": [2.1, 2.107, 2.114]}, "(0/-1)_above_the_valence_band_eV": [3.724, 3.666, 3.638]}, "biaxial_strain_on_(0 0 1)": {"strain_%": [-2.0, -1.0, 0.0, 1.0, 2.0], "stress_GPa": [-8.19, -4.09, 0.0, 3.97, 7.74], "volume_change_per_unit_strain": 1.05, "band_gap_eV": [5.553, 5.396, 5.296, 5.226, 5.17], "rise_of_the_valence_top_beyond_its_mean_slope_meV": [-42, -12, 0, -10, -36], "charge_0": {"change_in_formation_energy_meV": [-568, -256, 0, 186, 299], "mean_distance_from_Si_to_its_4_nearest_O_Å": [1.659, 1.659, 1.66, 1.66, 1.659], "mean_distance_from_Ti_to_its_4_nearest_O_Å": [1.926, 1.937, 1.946, 1.955, 1.962]}, "charge_-1": {"change_in_formation_energy_meV": [-348, -156, 0, 112, 174], "mean_distance_from_Si_to_its_4_nearest_O_Å": [1.656, 1.658, 1.659, 1.66, 1.66], "mean_distance_from_Ti_to_its_6_nearest_O_Å": [2.102, 2.104, 2.107, 2.11, 2.113]}, "(0/-1)_above_the_valence_band_eV": [3.887, 3.767, 3.666, 3.592, 3.541]}, "uniaxial_stress_along_[1 0 0]": {"strain_%": [-1.0, 0.0, 1.0], "stress_GPa": [-2.3, 0.0, 2.43], "volume_change_per_unit_strain": 0.47, "band_gap_eV": [5.296, 5.296, 5.285], "charge_0": {"change_in_formation_energy_meV": [-52, 0, 50], "mean_distance_from_Si_to_its_4_nearest_O_Å": [1.661, 1.66, 1.659], "mean_distance_from_Ti_to_its_4_nearest_O_Å": [1.944, 1.946, 1.949]}, "charge_-1": {"change_in_formation_energy_meV": [-7, 0, 10], "mean_distance_from_Si_to_its_4_nearest_O_Å": [1.66, 1.659, 1.658], "mean_distance_from_Ti_to_its_6_nearest_O_Å": [2.106, 2.107, 2.108]}, "(0/-1)_above_the_valence_band_eV": [3.712, 3.666, 3.626]}}, "run_times": ["HSE06 relaxation and search for lower states of the perfect supercell, in the DFT code (144 atoms): 37 s on one H200.", "HSE06 relaxation and search for lower states, in the DFT code, 2 runs (144 atoms): 37 to 44 s each on one H100.", "HSE06 relaxations and searches for lower states under strain of the perfect supercell, in the DFT code, 2 runs (144 atoms): 54 to 107 s each on one H100.", "HSE06 relaxations and searches for lower states under strain of the perfect supercell, in the DFT code (144 atoms): 51 s on one H200.", "HSE06 relaxations and searches for lower states under strain, in the DFT code, 2 runs (144 atoms): 233 to 286 s each on one H100.", "DD-r²SCAN relaxation and search for lower states of the perfect supercell, in the DFT code (144 atoms): 49 s on one H200.", "DD-r²SCAN relaxation and search for lower states, in the DFT code, 2 runs (144 atoms): 46 to 63 s each on one H100.", "r²SCAN relaxation and search for lower states of the perfect supercell, in the DFT code (144 atoms): 147 s on 8 vCPUs (AMD EPYC).", "r²SCAN relaxation and search for lower states, in the DFT code, 2 runs (144 atoms): 339 to 468 s each on 8 vCPUs (AMD EPYC 9755)."]}